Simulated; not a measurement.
{"step": "RuH(PF3)2* → Ru(PF3)2* + H*", "face": "CsCl-type RuSi(110)", "method": "r²SCAN+rVV10 single points in two plane-wave PAW programs, our DFT code and VASP 6.6.1 (at 600 eV, mostly on its GW or hard potentials, with real-space projectors and from a rough start in RPBE), on a saddle and the minima on its two sides, as rev-vdW-DF2 made them from a learned potential's path. They share the slab of 64 atoms, the k-mesh and the smearing. Both values are without spin, so that they can be compared. rev-vdW-DF2 found no moment at the saddle, though r²SCAN may have a lower, magnetic state. The minima needn't be the lowest states of the reactants and products, and a star marks what is adsorbed. This tests the programs, and says nothing of the functional's own error.", "bonded": {"before": "Ru to 2 Ru and 2 Si; H to 1 Ru", "top": "Ru to 2 Ru and 2 Si; H to 2 Ru", "after": "Ru to 2 Ru and 2 Si; H to 2 Ru and 1 Si"}, "top_above_the_minimum_before_it_eV": {"our DFT code": 0.664, "VASP": 0.666, "difference": "0.002 eV, 0.3% of their mean size"}, "top_above_the_minimum_after_it_eV": {"our DFT code": 0.019, "VASP": 0.019, "difference": "0.000 eV, of values near zero"}, "run_times": ["r²SCAN+rVV10 single point on a slab in our DFT code, with a search for lower electronic states, 3 runs (74 atoms): 116 to 195 s each on 16 vCPUs (AMD EPYC, Intel Xeon)."]}